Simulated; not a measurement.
{"formula": "Ag2Hf3OF12", "space_group": "R-3m", "property": "orbital make-up of the electronic states", "method": {"name": "r²SCAN, with Löwdin's projections of the states", "program": "our DFT code", "known_error": "In our tests on 61 crystals, our DFT code and VASP agreed within 0.05 eV on a centre and 1 point on a share nine times in ten, but another choice of orbitals often changes a share by 10 to 60% of itself, and typically moves a centre by 0.1 eV, or by 0.3 for an early metal's d and 0.7 for a metal's p."}, "notes": ["Our DFT code projects the states on free atoms' orbitals, made orthogonal by Löwdin's method, and our own script averages over energy, so counts and shares are approximate.", "A shell's centre is the mean energy of the middle 80% of its filled states, over all its element's atoms, and its marks are the means around their 10% and 90% points. Its count includes its share of the bonds, so a formally empty shell has one too.", "What a shell has below the lowest energy that is counted, as in the 2s bands of N, O and F, is left out, so its count can be short.", "Energies are from the valence-band top, and states are counted down to −12 eV. A shell may have gaps between its marks, so its centre is a mean and needn't be a level. Weight in a distant band can pull a mark far out, and the centre too.", "The shares of the highest filled and the lowest empty state are means over any states that are degenerate with them. Those within 0.3 eV can differ, since a flatter band nearby can outweigh that state.", "These states are calculated without spin–orbit coupling, which would split Hf 5d.", "The remaining notes are on the crystal's structure and ground state.", "r²SCAN puts Cu's and Ag's filled d levels too high, so such a compound's gap is typically 1 to 2 eV too narrow, and can close."], "caution": "Some of these results are doubtful; see the notes after them.", "values": {"filled_shells": {"Ag 4d": {"electrons_per_atom": 10.0, "centre_eV": -0.67, "lower_mark_eV": -1.9, "upper_mark_eV": -0.1}, "Hf 5d": {"electrons_per_atom": 1.4, "centre_eV": -5.29, "lower_mark_eV": -6.4, "upper_mark_eV": -3.1}, "O 2p": {"electrons_per_atom": 4.9, "centre_eV": -3.11, "lower_mark_eV": -5.7, "upper_mark_eV": -2.2}, "F 2p": {"electrons_per_atom": 5.6, "centre_eV": -4.22, "lower_mark_eV": -6.1, "upper_mark_eV": -2.8}}, "shares_within_0.3_eV_of_the_valence_band_top_percent": {"Ag 4d": 87, "F 2p": 11, "Hf 5d": 1, "the rest": 1}, "shares_within_0.3_eV_of_the_conduction_band_bottom_percent": {"F 2p": 4, "Hf 5d": 3, "Ag 4d": 1, "the rest": 92}, "shares_of_the_highest_filled_state_percent": {"Ag 4d": 85, "F 2p": 14, "Hf 5d": 1, "the rest": 1}, "shares_of_the_lowest_empty_state_percent": {"F 2p": 2, "Hf 5d": 2, "Ag 4d": 1, "the rest": 94}}, "structure": {"cell": {"a": 7.605, "c": 27.001}, "sites": [["Ag", "3a", 0, 0, 0], ["Ag", "3b", 0, 0, 0.5], ["Ag", "6c", 0, 0, 0.134], ["Hf", "18h", 0.1515, 0.8485, 0.2671], ["O", "6c", 0, 0, 0.2833], ["F", "18f", 0.347, 0, 0], ["F", "18h", 0.1119, 0.8881, 0.5877], ["F", "18h", 0.1433, 0.8567, 0.194], ["F", "18h", 0.1606, 0.8394, 0.9185]], "relaxed_in": "r²SCAN", "starting_structure": "a guess, made by putting other elements into another crystal's structure, and relaxing or resizing it with learned potentials"}, "ground_state": {"method": "r²SCAN", "program": "our DFT code", "energy_above_hull_meV_per_atom": 0, "magnetic_order": "none"}, "notes_on_the_results": {"notes": ["The rest of the states lies in shells that aren't named, such as most elements' outer s, or in no orbital, as between the atoms. At the conduction-band bottom it is so large that the named shells are a poor description. Most metals' empty p shells aren't projected on, so their neighbours' counts and shares take in part of that weight."]}, "run_times": {"this_property": ["Our DFT code, r²SCAN single point with density of states (36 atoms, 4×4×4 k-mesh, 9×9×9 k-mesh for the density of states): 75 s on 16 vCPUs (AMD EPYC)."]}}